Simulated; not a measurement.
{"reaction": "Pt(CH3)(cod)F + HF → Pt(cod)F2 + CH4", "what": "Protolysis in the gas: the F of HF takes the place of CH3 on Pt, and that leaves with its H.", "abbreviations": {"cod": "1,5-cyclooctadiene, C8H12"}, "about": "One reaction of two uncharged molecules in the gas. The first is a precursor for atomic layer or chemical vapour deposition, a fragment of one or the product of its earlier exchanges, and the other a co-reactant, etchant, by-product or radical that it may meet. Such reactions run where doses overlap, and are only analogues of those on a surface. The reaction was listed by rule, so the same pair may react faster in another way, and its molecules may never have been made. Each is taken as a monomer, though some, such as BH3 and many of Al's, dimerise. Formulas show which atoms are joined, and no multiple bonds.", "method": {"program": "PySCF 2.15.1, in Gaussian basis sets with density fitting. Elements beyond Kr have scalar-relativistic core potentials, and lighter ones no relativity.", "search": "The learned potential OrbMol-v2 searched each molecule's shapes, conformers and spins. It sought the path from random guesses with the bonds half made, and by drawing the free molecules together, and followed each saddle down on both sides. Isomers of one complex are taken to interconvert freely.", "structures": "The lowest few forms of each molecule and the lowest path's saddles were relaxed in ωB97X-D3(BJ), in def2-TZVP with def2-SVP on C and H. So were that path's intermediates, and the reactants' complex and the deepest one where the potential binds them by over 34 kJ/mol, in one whole spin. That functional also gave the harmonic vibrations (by finite differences), the dipoles, the Mayer bond orders and the Hirshfeld charges, whose free atoms are spherical, spin-restricted Hartree–Fock ones.", "energies": "Single points on those structures in def2-TZVPD, with no counterpoise correction. ωB97M-V is the main method, and each molecule has the spin that is lowest in it. Open shells are unrestricted, and so is a singlet saddle, pair's complex or molecule with a partly filled d shell, where ωB97X-D3(BJ) finds that lower. Those states were tested for stability only in that functional, from which the others start. The d⁰ molecules of Cr, Ru and Os were tested too, unless a doubt says otherwise, but are taken as open shells only where all four functionals prefer that by 8 kJ/mol or more, since exact exchange favours it. Other singlet molecules are restricted and untested. r²SCAN has no exact exchange, and usually puts barriers too low. Spin–orbit coupling is left out, but for the levels of free O, OH and halogen atoms, which are from separate first-order PBE0 runs in our DFT code.", "thermal_terms": "Ideal gases at 1 bar, of rigid rotors with unscaled harmonic vibrations, each in one conformer. The entropy of modes under about 100 cm⁻¹ is damped by Grimme's formula. All the methods share these terms.", "rates": "Transition-state theory from the free reactants over each saddle, with Eckart's tunnelling. That is in series with their meeting, as hard spheres 5 Å across, and with the products' parting, by detailed balance with such a meeting (or for a single product, with its falling apart at kT/h). They're forward rates, in the limit of high pressure, with any complex in a steady state. An error of 10 kJ/mol changes one eightfold at 300 °C. The shared entropies' error can be tenfold too, and isn't in the spread."}, "known_errors": ["Against measurements on small molecules, ωB97M-V missed three of our five marks. Its reaction enthalpies are off by 7 kJ/mol on average (8%) in 27 cases with no transition metal, which passed, and by 20 (24%) in 14 with one, which missed. Its 16 rates of abstraction are off threefold on average, which passed. Its 12 other rates are off twentyfold, and their changes between like cases by 106%, which missed. The worst are its only two of transition metals: Ti(NMe2)4 with NH3 is ten million times too slow, for no known reason, and Fe(CO)4 with H2, which changes spin, 20,000 times too fast. Its 20 activation energies are off by 7 kJ/mol (42%), which missed. In that order CCSD(T), which lacks that Ti case, is off by 6%, 16%, elevenfold, eightfold and 21%. Four more cases have no calculated rate. Nearly all the rates are of silanes and germanes, and none is of Mo, W, Ru, Rh or Ir, nor of an exchange between centres, a silylation, an addition to an oxo or a transfer of O.", "In 47 random cases with a rate, most of them small, a separate search from other random starts gave one over ten times higher in 1 (2%), by 300,000 times, and over ten times lower in 2.", "DFT refines only the potential's lowest saddle for a stage, unless that fails. "], "molecules": {"Pt(CH3)(cod)F": {"spin": "singlet", "reacting_bonds": ["Pt–C 2.03 Å, order 0.94"], "charges_e": ["Pt +0.44"], "dipole_D": 5.91, "symmetry_number": 1}, "HF": {"spin": "singlet", "reacting_bonds": ["H–F 0.93 Å, order 0.97"], "dipole_D": 1.9, "symmetry_number": 1}, "Pt(cod)F2": {"spin": "singlet", "reacting_bonds": ["Pt–F 1.94 Å, order 0.66"], "charges_e": ["Pt +0.53"], "dipole_D": 8.44, "symmetry_number": 2}, "CH4": {"spin": "singlet", "reacting_bonds": ["H–C 1.10 Å, order 1.00"], "dipole_D": 0.0, "symmetry_number": 12}}, "reaction_enthalpy_at_298_K_kJ_mol": {"ωB97M-V": -23.9, "PW6B95-D3(BJ)": -29.0, "PBE0-D3(BJ)": -22.5, "r²SCAN-D4": -38.7, "range": "16.2 kJ/mol, 57% of their mean size", "signs": "agree"}, "of_which_zero_point_kJ_mol": 4.2, "reaction_entropy_at_298_K_J_mol_K": -13.6, "ωB97M-V_reaction_free_energy_at_1_bar_kJ_mol": {"100 °C": -19.0, "200 °C": -17.6, "300 °C": -16.1, "400 °C": -14.4}, "paths": [{"whole_spin": "singlet", "tries": 176, "path": "The lowest found. A lower one may exist.", "stages": [{"saddle_between": "the reactants' complex and the products' complex, by descents on the potential, whose saddle is like this one", "imaginary_mode_cm-1": "990i", "enthalpy_over_the_free_reactants_at_298_K_kJ_mol": {"ωB97M-V": 120.2, "PW6B95-D3(BJ)": 119.7, "PBE0-D3(BJ)": 113.7, "r²SCAN-D4": 96.8, "range": "23.4 kJ/mol, 21% of their mean size", "signs": "agree"}, "of_which_zero_point_kJ_mol": -1.6, "entropy_at_298_K_J_mol_K": -151.9, "parting": ["Pt–C 2.34 Å, order 0.45", "H–F 1.29 Å, order 0.33"], "forming": ["Pt–F 2.38 Å, order 0.23", "H–C 1.29 Å, order 0.56"], "charge_on_the_first_reactants_atoms_e": 0.32, "structure_Å": "Pt 0.00 0.00 0.00; C -1.16 -2.03 0.00; H -1.13 -2.71 0.86; H -0.28 -2.23 -0.64; H -2.03 -2.24 -0.65; C 1.08 1.79 -0.12; H 0.49 2.44 -0.77; C 1.79 0.74 -0.77; H 1.69 0.69 -1.86; C 2.99 0.00 -0.20; H 3.90 0.62 -0.30; H 3.15 -0.89 -0.82; C 2.77 -0.43 1.26; H 3.37 -1.32 1.48; H 3.11 0.35 1.96; C 1.30 -0.74 1.55; H 1.05 -1.80 1.66; C 0.39 0.18 2.09; H -0.51 -0.22 2.56; C 0.67 1.64 2.38; H -0.31 2.12 2.48; H 1.18 1.74 3.35; C 1.45 2.34 1.25; H 2.54 2.26 1.41; H 1.23 3.42 1.27; F -0.76 0.31 -1.76; F -2.18 0.15 0.95; H -1.69 -0.95 0.48"}], "lowest_complexes_found": [{"what": "the reactants' complex", "enthalpy_over_the_free_reactants_at_298_K_kJ_mol": {"ωB97M-V": -63.2, "PW6B95-D3(BJ)": -61.5, "PBE0-D3(BJ)": -62.6, "r²SCAN-D4": -62.9, "range": "1.7 kJ/mol, 3% of their mean size", "signs": "agree"}, "entropy_at_298_K_J_mol_K": -130.5, "parting": ["Pt–C 2.03 Å, order 0.94", "H–F 0.97 Å, order 0.84"], "forming": ["Pt–F 3.72 Å, order 0.00", "H–C 4.18 Å, order 0.00"], "other_bonds_between_the_two": ["F–H 1.48 Å, order 0.16"], "charge_on_the_first_reactants_atoms_e": 0.16}]}], "rates": {"°C": [100, 200, 300, 400], "log10_rate_constant_cm3_per_molecule_and_s": {"ωB97M-V": [-30.9, -27.3, -24.9, -23.2], "PW6B95-D3(BJ)": [-30.8, -27.2, -24.8, -23.1], "PBE0-D3(BJ)": [-30.0, -26.6, -24.3, -22.7], "r²SCAN-D4": [-27.6, -24.7, -22.8, -21.4], "range": [3.3, 2.6, 2.1, 1.8]}, "ωB97M-V_log10_chance_per_collision": [-21.6, -18.0, -15.7, -14.0], "ωB97M-V_limited_at_300_°C_by": "a saddle", "ωB97M-V_tunnelling_factor_at_the_highest_saddle": [2.0, 1.5, 1.3, 1.2]}, "run_times": ["search over shapes, conformers and spins, with the learned potential OrbMol-v2 (26 atoms): 86 s on 16 vCPUs (Intel Xeon).", "ωB97X-D3(BJ) relaxations and vibrations, and single points in four functionals, in PySCF, 2 runs (23 to 26 atoms): 2,459 to 2,973 s each on 8 vCPUs (AMD EPYC).", "search over shapes, conformers and spins, with the learned potential OrbMol-v2, 3 runs (2 to 23 atoms): 9 to 77 s each on 4 vCPUs (AMD EPYC, Intel Xeon).", "ωB97X-D3(BJ) relaxations and vibrations, and single points in four functionals, in PySCF, 2 runs (2 to 5 atoms): 10 to 15 s each on 4 vCPUs (AMD EPYC).", "search for a reaction's path, with the learned potential OrbMol-v2, 2 runs (28 atoms): 752 to 973 s each on 16 vCPUs (Intel Xeon).", "ωB97X-D3(BJ) saddle search and vibrations, and single points in four functionals, in PySCF (28 atoms): 2,117 s on 16 vCPUs (Intel Xeon).", "ωB97X-D3(BJ) relaxation of a complex, its vibrations, and single points in four functionals, in PySCF (28 atoms): 1,874 s on 16 vCPUs (AMD EPYC)."]}